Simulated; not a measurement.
{"film": "amorphous In–Ga–Zn oxide (In:Ga:Zn = 2:1:2)", "defect": "one added O", "series": "Added O atoms in amorphous In–Ga–Zn oxide (In:Ga:Zn = 2:1:2), from site to site", "method": "Plane-wave PAW DFT in our DFT code, at the one k-point (¼, ¼, ¼) and at the film's own fixed lattice. r²SCAN found the structures, with the middle of a smooth cutoff at 330 eV in the searches and then at 540 eV. HSE06, DD-PBE0 and HISS are single points at those structures, at 510 eV. DD-PBE0 has 1/ε∞ = 0.265 of exact exchange, by the film's calculated ε∞, and HISS is a double range-separated hybrid. An even number of electrons was relaxed without spin, and then tested for a lower magnetic state in r²SCAN, but in the hybrids only at a peroxide's saddles with a narrow gap. \"HSE06, relaxed\" is no single point, but has each structure converged again in HSE06. At each charge DFT relaxed starting structures about the site. Where a first round of those gave a form of the wanted sort, with an even number of electrons, a learned potential proposed more. The lowest form of that sort was taken, which needn't be the lowest in the cell. Where hops were searched, it then settled, step by step, into any lower minimum that it reaches with its charge kept, either over less than 0.2 eV or, if that minimum is no hop away, by a way no higher than its lowest hop. The film wasn't annealed about it. At −2 the added O is an oxide ion like the rest, and is taken to be the one that is left over when all O are matched to the perfect film's sites by the least movement. At 0 two O are bonded, as a peroxide. The first starts lay within about 3.5 Å of the chosen O, and were followed wherever they relaxed to. The charge −1, which has one hole within 4.2 Å of the added O, was searched from their forms. A single hole counts as trapped if two atoms have at least 0.45 of its spin in r²SCAN, by Hirshfeld's moments. r²SCAN tends to spread a hole, and to distort the film too little about it. It may find none where a hybrid would, and the hybrids' single points may bind one too weakly. That, or a missed form, would make the correlation energy U too low. So a hole was also relaxed in HSE06 directly, with the metals pushed back from one O near the defect, and the spin set there. It began from r²SCAN's lowest minimum, or from the form with no hole, and r²SCAN's starts may include its result. In \"HSE06, relaxed\", levels and comparisons between sites take the lower of the two forms, unless that hole went over 4.2 Å away. Where it's over 0.1 eV the lower, those comparisons leave out the other methods' values that involve this charge, as a film's means always do. They leave out those values in every method where HSE06's hole didn't stay at the defect, and r²SCAN's lies over 0.2 eV above one that spread or went elsewhere. A hop moves the defect by over 1.5 Å, or changes which anions are bonded to each other. It keeps its charge all the way, and in r²SCAN has a barrier back of at least 0.15 eV. Ways on which the charge leaves for a band weren't aimed at, and don't count. An oxide ion often moves by pushing on the next, so any O within 3 Å of it may make that move. But where the spare's own place moves no more than 1.5 Å, it's called a rearrangement, and isn't ranked among the ion's hops. A peroxide's paths were searched without spin, so a lower one on which its two holes part would be missed. A hop's barrier is r²SCAN's highest saddle over the start, with no zero-point energy or correction for images. Where it has several, those within 0.1 eV of that one were tested too, and some lower ones, as where its prefactor is large. So was every saddle at which a peroxide's bond is over 1.6 Å long, or shared with a third O, as the hybrids raise those. Its rate adds the waiting time over any of them that lengthens the wait by a quarter or more in some method. An untested one may still be the slowest. A rate is along that one way, and counts no time in any minimum but the start. A hop's end may fall further. A single hop may be undone, so these aren't the activation energies of diffusion. Climbing-image nudged elastic bands (NEBs) ran towards the likeliest neighbouring minima. A saddle was sought at each hump, and any that converged was relaxed down both sides, until saddles, or NEBs with no hump, joined the two ends, or a few rounds had run. The lowest hops found are given, with each sort of end in turn. Rates are from harmonic transition-state theory with quantum modes and no thermal expansion, times Skodje and Truhlar's tunnelling factor for a parabolic barrier. A prefactor is one saddle's rate divided by exp(−barrier/kT), so it includes the zero-point energy, which the barrier leaves out. Every method's rate has r²SCAN's prefactor, in which any other mode within 15 cm⁻¹ of zero counts as 15. The modes are the whole cell's, at the lower cutoff. Structures and charges are r²SCAN's. A way that was still unjoined after a few rounds of NEBs was dropped, unless those put it under every joined hop, in which case more were run. In, Ga and Zn count as bonded to O, F or N within 2.65, 2.35 and 2.5 Å, and to Cl within 0.35 more. Two anions are bonded within 2.1 Å, or 2.3 with Cl. A metal's count of O leaves out an added O₂. Its bond to O is broken or made if it passes that length by 0.15 Å on both sides.", "film's_making": "The film is modelled by 7 cubic, periodic and stoichiometric cells of 161 atoms, with no surface and no hydrogen of their own. A learned potential cooled each from a melt, at 10 K/ps from 1,900 to 700 K, at no pressure. 1 more of this film's cells was dropped for beginning to crystallise. r²SCAN relaxed the cells to zero pressure, though a cube keeps a shear stress of about 1 GPa, and aged them: it put a vacancy (neutral, and +2) or a proton at each O, or a hydride beside each metal atom, relaxed, undid that and relaxed again, and kept any form that was over 0.04 eV lower with no O–O or metal–metal bond. A wider search can still find lower ones. A sputtered or ALD film isn't made so, and its structure may differ.", "known_errors": "At 14 sites of seven such defects in two compositions, r²SCAN's search was repeated with about twice the starts and paths. Two, of F and Cl in an O's place, found lower starts and hadn't ended. Of the others' 14 lowest barriers, eight stayed within 0.05 eV, and six fell, by 3 to 23%, so a lower hop is often missed. Converged again in cells four times as large, in r²SCAN at the lower cutoff, 13 barriers moved by 0.06 eV (root mean square; 4% of their mean), and one of them by about 20%. Another, which moves 26 atoms, didn't converge there. At the same structures, 94 r²SCAN barriers, none of them O₂'s, differed in VASP by 0.05 eV (root mean square; 4% of their mean), and the oxide ion's by 9%. Against the RPA at the same structures, 131 barriers of F, Cl, N₂ and the oxide ion differed by 8% in r²SCAN, 4% in HSE06, 5% in DD-PBE0 and 14% in HISS (root mean squares, over their mean of 1.3 eV). But 31 of a peroxide were on average 5% under the RPA's in r²SCAN, and 28% over it in HSE06, 33% in DD-PBE0 and 55% in HISS. These defects' prefactors weren't tested, and nor was the harmonic approximation.", "lab_check": "We know of no measured barrier or rate that is surely this defect's, so these values are unchecked.", "cell": {"atoms": "In28 Ga14 Zn28 O91", "side_Å": 12.71, "film's_density_g/cm³": 6.03}, "site": "cell 2, site 106, an O that was chosen at random, apart from its cell's others", "charges": [{"charge": "−2", "start": {"it_is": "an oxide ion", "its_anions": [{"atom": "O", "its_metals_(and_how_many_O_each_has)": "Zn at 1.97 Å (5 O), In at 2.07 Å (6 O), Zn at 2.09 Å (4 O), In at 2.13 Å (5 O)", "Bader_charge_e": -1.3}]}, "other_charges'_lowest_forms,_with_electrons_at_the_conduction_edge": {"0": {"away_Å": 6.6, "over_this_start,_with_that_move_but_no_barrier_eV": {"r²SCAN": 1.2, "HSE06": 1.46, "DD-PBE0": 2.18, "HISS": 2.16, "HSE06, relaxed": 1.61}}, "−1": {"away_Å": 0.1, "over_this_start,_with_that_move_but_no_barrier_eV": {"r²SCAN": 0.67, "HSE06": 1.19, "DD-PBE0": 1.57, "HISS": 1.7, "HSE06, relaxed": 1.23}}}, "search": "43 relaxations at neighbouring places, 37 NEBs and 40 saddles, some of which may be the same", "hops": [{"hop": "the spare oxide ion moves on", "the_spare's_place_moves,_whichever_O_takes_it,_by_Å": 7.12, "saddles_on_the_way": 4, "film's_change": {"furthest_move": "O by 2.30 Å", "move_over_0.5_Å": "10 O, 2 In and 1 Ga", "bonds_broken": "9 In–O, 2 Ga–O and 4 Zn–O", "bonds_made": "7 In–O, 2 Ga–O and 2 Zn–O"}, "saddle": {"its_unstable_mode_moves_most": "O", "moving_O's_metals": "Zn at 1.92 Å (4 O), Zn at 1.92 Å (4 O), In at 2.02 Å (5 O)", "atoms_within_3.5_Å_of_the_moving_O_xyz": "O 0.00 0.00 0.00; Zn -0.11 -0.62 1.81; Zn -1.28 -1.17 -0.82; In 0.83 1.55 -0.99; O -0.70 -2.70 0.18; O 0.30 2.67 0.86; In -1.75 1.86 1.27; O -1.95 0.04 2.19; O -0.93 -0.59 -2.73; O 1.86 0.22 -2.40; In 2.57 -1.34 -1.18; O 1.15 0.64 2.84; O -2.41 1.95 -0.61; Zn 2.11 1.89 1.74; O 2.81 1.79 -0.12; O 0.91 -2.02 2.62", "imaginary_wavenumber_cm⁻¹": 98}, "end": {"it_is": "an oxide ion", "its_anions": [{"atom": "O", "its_metals_(and_how_many_O_each_has)": "Ga at 1.95 Å (4 O), Zn at 2.09 Å (5 O), In at 2.17 Å (5 O), In at 2.27 Å (6 O)", "Bader_charge_e": -1.34}]}, "end_over_the_start_eV": {"r²SCAN": 0.33, "HSE06": 0.16, "DD-PBE0": 0.13, "HISS": -0.08}, "barrier_eV": {"r²SCAN": 0.74, "HSE06": 0.65, "DD-PBE0": 0.65, "HISS": 0.59, "HSE06, relaxed": 0.67}, "barrier's_range_across_methods": {"eV": 0.15, "percent_of_their_mean": 23}, "zero-point_change_eV": 0.04, "other_saddles_that_slow_it": [{"over_r²SCAN's_highest_eV": {"r²SCAN": -0.05, "HSE06": -0.03, "DD-PBE0": -0.03, "HISS": -0.07}, "imaginary_wavenumber_cm⁻¹": 114, "zero-point_change_eV": 0.05, "prefactor_THz": {"100 °C": 4.2, "250 °C": 5.9, "400 °C": 6.8}}], "rates": {"100 °C": {"prefactor_THz": 3.0, "log10_of_the_rate_per_second": {"r²SCAN": 2.4, "HSE06": 3.5, "DD-PBE0": 3.6, "HISS": 4.5, "HSE06, relaxed": 3.2}, "range_in_decades": 2.1}, "250 °C": {"prefactor_THz": 3.9, "log10_of_the_rate_per_second": {"r²SCAN": 5.3, "HSE06": 6.2, "DD-PBE0": 6.2, "HISS": 6.9, "HSE06, relaxed": 6.0}, "range_in_decades": 1.5}, "400 °C": {"prefactor_THz": 4.4, "log10_of_the_rate_per_second": {"r²SCAN": 7.0, "HSE06": 7.6, "DD-PBE0": 7.6, "HISS": 8.2, "HSE06, relaxed": 7.4}, "range_in_decades": 1.2}}, "notes": ["At the end, relaxing in HSE06 led to another structure, with a move of 0.6 Å, so that has no value.", "Its rates count the other saddle given too, while the barrier and the prefactor beside them are those of r²SCAN's highest alone. A height over it is from single points at both saddles, as the search left them, with spin tested only at a narrow gap. Relaxed HSE06 takes HSE06's.", "Much of the cell rearranges on the way, so its barrier and prefactor may depend strongly on the cell's size."]}, {"hop": "the spare oxide ion moves on", "the_spare's_place_moves,_whichever_O_takes_it,_by_Å": 3.49, "saddles_on_the_way": 3, "film's_change": {"furthest_move": "O by 1.86 Å", "move_over_0.5_Å": "14 O, 4 In and 2 Zn", "bonds_broken": "7 In–O, 3 Ga–O and 5 Zn–O", "bonds_made": "6 In–O, 3 Ga–O and 4 Zn–O"}, "saddle": {"its_unstable_mode_moves_most": "Zn", "moving_O's_metals": "Zn at 1.96 Å (5 O), In at 2.14 Å (6 O), In at 2.23 Å (6 O)", "atoms_within_3.5_Å_of_the_moving_O_xyz": "O 0.00 0.00 0.00; Zn 1.94 -0.28 -0.16; In -0.24 -0.15 -2.12; In -1.91 -1.14 0.04; O -2.20 0.43 -1.56; O 1.63 0.82 -2.14; Zn -1.01 0.92 2.59; O -1.03 -2.32 -1.54; O -2.32 -0.18 1.85; O 1.92 -2.25 -0.63; O -0.20 -2.83 1.28; O 2.51 -0.68 1.79", "imaginary_wavenumber_cm⁻¹": 32}, "end": {"it_is": "an oxide ion", "its_anions": [{"atom": "O", "its_metals_(and_how_many_O_each_has)": "Zn at 1.93 Å (4 O), Zn at 1.96 Å (5 O), In at 2.21 Å (5 O)", "Bader_charge_e": -1.29}]}, "end_over_the_start_eV": {"r²SCAN": 0.54, "HSE06": 0.54, "DD-PBE0": 0.54, "HISS": 0.48, "HSE06, relaxed": 0.56}, "barrier_eV": {"r²SCAN": 1.27, "HSE06": 1.38, "DD-PBE0": 1.39, "HISS": 1.47, "HSE06, relaxed": 1.4}, "barrier's_range_across_methods": {"eV": 0.2, "percent_of_their_mean": 14}, "zero-point_change_eV": -0.02, "rates": {"100 °C": {"prefactor_THz": 55.0, "log10_of_the_rate_per_second": {"r²SCAN": -3.4, "HSE06": -4.9, "DD-PBE0": -5.1, "HISS": -6.1, "HSE06, relaxed": -5.2}, "range_in_decades": 2.6}, "250 °C": {"prefactor_THz": 57.0, "log10_of_the_rate_per_second": {"r²SCAN": 1.5, "HSE06": 0.4, "DD-PBE0": 0.3, "HISS": -0.4, "HSE06, relaxed": 0.3}, "range_in_decades": 1.9}, "400 °C": {"prefactor_THz": 57.0, "log10_of_the_rate_per_second": {"r²SCAN": 4.2, "HSE06": 3.4, "DD-PBE0": 3.3, "HISS": 2.8, "HSE06, relaxed": 3.3}, "range_in_decades": 1.5}}, "notes": ["Much of the cell rearranges on the way, so its barrier and prefactor may depend strongly on the cell's size."]}], "barriers_of_the_other_hops_that_were_found,_in_r²SCAN_at_the_lower_cutoff_eV": [2.09], "notes": ["While its hops were searched, it settled 0.12 eV under the first search's lowest form, in r²SCAN, and they start from there.", "r²SCAN's search also met a minimum 0.39 eV under the start, with the defect 7.5 Å away and 19 of the atoms moved by over 0.5 Å. That may be a gain of the film's own.", "In r²SCAN, another charge's lowest form lies under the top of every hop that was found, so it may sooner change its charge. Doing so in place may take more."]}, {"charge": "0", "start": {"it_is": "a peroxide ion", "bonds": ["O–O at 1.488 Å"], "its_anions": [{"atom": "O", "its_metals_(and_how_many_O_each_has)": "Ga at 1.93 Å (4 O), In at 2.32 Å (5 O), In at 2.50 Å (6 O)", "Bader_charge_e": -0.74}, {"atom": "O", "its_metals_(and_how_many_O_each_has)": "Ga at 1.99 Å (5 O), Zn at 2.05 Å (5 O)", "Bader_charge_e": -0.69}]}, "other_charges'_lowest_forms,_with_electrons_at_the_conduction_edge": {"−1": {"away_Å": 6.7, "over_this_start,_with_that_move_but_no_barrier_eV": {"r²SCAN": -0.52, "HSE06": -0.28, "DD-PBE0": -0.61, "HISS": -0.46, "HSE06, relaxed": -0.39}}, "−2": {"away_Å": 6.6, "over_this_start,_with_that_move_but_no_barrier_eV": {"r²SCAN": -1.2, "HSE06": -1.46, "DD-PBE0": -2.18, "HISS": -2.16, "HSE06, relaxed": -1.61}}}, "search": "36 relaxations at neighbouring places, 14 NEBs and 19 saddles, some of which may be the same", "hops": [{"hop": "the O–O bond passes to another pair of O", "saddles_on_the_way": 1, "film's_change": {"furthest_move": "O by 1.29 Å", "move_over_0.5_Å": "4 O", "bonds_broken": "1 In–O", "bonds_made": "1 In–O and 1 Ga–O"}, "saddle": {"its_unstable_mode_moves_most": "O", "bonds": ["O–O at 1.745 Å", "O–O at 2.099 Å"], "its_anions": [{"atom": "O", "its_metals_(and_how_many_O_each_has)": "Zn at 2.02 Å (4 O), Zn at 2.12 Å (4 O), In at 2.18 Å (5 O), In at 2.25 Å (7 O)", "Bader_charge_e": -0.94}, {"atom": "O", "its_metals_(and_how_many_O_each_has)": "Ga at 1.98 Å (5 O), In at 2.20 Å (5 O), In at 2.37 Å (7 O)", "Bader_charge_e": -0.73}, {"atom": "O", "its_metals_(and_how_many_O_each_has)": "Ga at 1.91 Å (5 O), Ga at 1.97 Å (5 O), Zn at 1.99 Å (5 O)", "Bader_charge_e": -1.14}], "moving_O's_metals": "Ga at 1.98 Å (5 O), In at 2.20 Å (5 O), In at 2.37 Å (7 O)", "atoms_within_3.5_Å_of_the_moving_O_xyz": "O 0.00 0.00 0.00; O -1.49 0.79 0.46; Ga 0.60 0.18 -1.88; O 1.69 -1.01 -0.74; In -1.64 -1.39 0.50; In 0.20 1.71 1.62; O -1.06 1.00 -2.32; Zn -1.63 2.22 -0.96; O 0.48 0.15 2.93; O 2.32 1.67 0.88; O -1.22 -2.48 -1.21; Ga 3.02 -0.02 0.21; O 1.74 1.62 -2.02; Zn 1.00 -2.84 -1.07; O -0.29 3.18 0.15; O 0.45 -1.08 -3.26; O -1.34 -2.24 2.29", "imaginary_wavenumber_cm⁻¹": 171}, "end": {"it_is": "a peroxide ion", "bonds": ["O–O at 1.514 Å"], "its_anions": [{"atom": "O", "its_metals_(and_how_many_O_each_has)": "Zn at 1.99 Å (4 O), Zn at 2.03 Å (4 O), In at 2.37 Å (5 O)", "Bader_charge_e": -0.72}, {"atom": "O", "its_metals_(and_how_many_O_each_has)": "In at 2.16 Å (5 O), Ga at 2.20 Å (5 O), In at 2.27 Å (6 O)", "Bader_charge_e": -0.73}]}, "end_over_the_start_eV": {"r²SCAN": 0.56, "HSE06": 0.63, "DD-PBE0": 0.64, "HISS": 0.73, "HSE06, relaxed": 0.62}, "barrier_eV": {"r²SCAN": 0.78, "HSE06": 1.15, "DD-PBE0": 1.19, "HISS": 1.42, "HSE06, relaxed": 1.2}, "barrier's_range_across_methods": {"eV": 0.63, "percent_of_their_mean": 55}, "zero-point_change_eV": -0.06, "rates": {"100 °C": {"prefactor_THz": 17.0, "log10_of_the_rate_per_second": {"r²SCAN": 2.7, "HSE06": -2.3, "DD-PBE0": -2.8, "HISS": -5.9, "HSE06, relaxed": -2.9}, "range_in_decades": 8.6}, "250 °C": {"prefactor_THz": 13.0, "log10_of_the_rate_per_second": {"r²SCAN": 5.6, "HSE06": 2.1, "DD-PBE0": 1.7, "HISS": -0.5, "HSE06, relaxed": 1.6}, "range_in_decades": 6.1}, "400 °C": {"prefactor_THz": 12.0, "log10_of_the_rate_per_second": {"r²SCAN": 7.2, "HSE06": 4.5, "DD-PBE0": 4.2, "HISS": 2.5, "HSE06, relaxed": 4.1}, "range_in_decades": 4.7}}}], "barriers_of_the_other_hops_that_were_found,_in_r²SCAN_at_the_lower_cutoff_eV": [0.99, 1.14, 1.19, 1.3, 1.36, 1.41, 1.61, 2.31], "notes": ["In r²SCAN, HSE06, DD-PBE0, HISS and relaxed HSE06, another charge's lowest form lies under the top of every hop that was found, so it may sooner change its charge in a film that has free electrons. Doing so in place may take more."]}], "note_on_the_runs": "A run of rough relaxations has up to four, with the time of all and the steps of the longest.", "run_times": ["rough r²SCAN relaxations of a search, in our DFT code, 21 runs (162 atoms): 265 to 1,842 s each on 4 vCPUs (AMD EPYC, AMD EPYC 9755, Intel Xeon).", "rough r²SCAN bands, with their saddles and descents, in our DFT code, 51 runs (162 atoms): 174 to 4,699 s each on 4 vCPUs (AMD EPYC, AMD EPYC 9755, Intel Xeon).", "r²SCAN saddle search and single point, in our DFT code, 3 runs (162 atoms): 210 to 414 s each on 8 vCPUs (AMD EPYC).", "single points in HSE06, DD-PBE0, HISS, with the search for lower states, in our DFT code, 6 runs (162 atoms): 37 to 39 s each on one H100.", "HSE06 saddle search and single point, in our DFT code, 3 runs (162 atoms): 27 to 30 s each on one H100.", "r²SCAN relaxation and single point, in our DFT code, 3 runs (162 atoms): 225 to 266 s each on 8 vCPUs (AMD EPYC, AMD EPYC 9755).", "HSE06 relaxation and single point, in our DFT code, 3 runs (162 atoms): 22 to 28 s each on one H100.", "the whole cell's rough r²SCAN force constants, by finite differences, in our DFT code, 6 runs (162 atoms): 155 to 167 s each on one H100.", "single points in r²SCAN, HSE06, DD-PBE0, HISS, with the search for lower states, in our DFT code, 2 runs (162 atoms): 45 to 54 s each on one H100."]}